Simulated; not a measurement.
{"material": "Cm InGa₃N₄(010) [wurtzite (11-20)] on Pmc2₁ AlGaN₂(100) [wurtzite (11-20)]", "family": "junctions of semiconductors and insulators", "design": {"substrate": "AlGaN2", "film": "InGa3N4", "fit": 1}, "method": "One abrupt interface between two stoichiometric slabs in vacuum, at 0 K, with the film strained to the substrate. Indices are on the axes of each space group's standard setting. Each crystal was relaxed beforehand in r²SCAN+rVV10 in VASP. The learned potential PET-MAD ranked its faces and endings, and with D3 chose the arrangement, and but for magnetic metals and some other magnets set the film's thinning and inner displacements and each slab's far face, which DFT holds as they are. r²SCAN+rVV10 in our DFT code (PAW, 480 eV, dipole correction) relaxed up to 6 Å on each side of the interface, and the same atoms of each slab alone, for up to three pairs of endings. The values are those of the pair with the highest work of separation less the cost of its two cuts, which is the potential's less what the bare slabs gain in DFT. Band edges are those of the unstrained bulk crystals in HSE06, plus any spin–orbit shift from r²SCAN in VASP, lined up by the atoms' potentials in each slab's middle, and followed to the interface along any field there.", "check_against_measurements": {"summary": "The valence offsets were compared with published measurements on 103 pairs, whatever face was measured, and the conduction offsets on 40, many of them derived from measured gaps. They were 0.91 and 0.93 eV off (root mean square). Half of the valence offsets were within 0.38 eV, but 19 missed by over 1 eV, and the worst by 3.9 eV. Sorted afterwards, those with a face that is said to be made neutral by a partly filled plane, or with a warning of a field, did no better than predicting no change, and those with a gap of over 6 eV were about 1.2 eV off. The work and the dipole are unchecked. About a fifth of the library was added after this comparison: most of its magnets, ordered alloys and semimetals, every crystal of over 24 atoms, and those with Pr, Nd or a noble gas.", "properties": {"valence offset": {"bar": "missed, with a mean error in a change of 0.92 eV, against a bar of 0.35 and 1.76 for predicting no change", "least_change_taken_as_resolved": "0.95 eV"}, "conduction offset": {"bar": "missed, with a mean error in a change of 0.70 eV, against a bar of 0.35 and 1.42 for predicting no change", "least_change_taken_as_resolved": "0.95 eV"}}}, "known_limit": "Our DFT code often warns that a k-mesh, which is shifted off Γ, lacks the crystal's symmetry. For 107 bulk crystals with that warning, the HSE06 gaps were within 0.1 eV of VASP's. Its effect on the slabs is untested.", "warnings": ["Under this face, AlGaN₂'s ordered cell has planes with unlike shares of Ga and Al, where a random alloy's are alike. So its bare levels and the values belong to this ordering and ending, and needn't be the alloy's.", "AlGaN₂ is a small ordered cell, which stands for a crystal whose mixed atoms are usually disordered. Its gap and band edges may differ from a random one's by a few tenths of an eV.", "InGa₃N₄ is a small ordered cell, which stands for a crystal whose mixed atoms are usually disordered. Its gap and band edges may differ from a random one's by a few tenths of an eV.", "Nothing tests how far the two crystals would react in time, or whether this interface could be grown. Other faces, endings or oxygen contents can give very different values."], "substrate": {"formula": "AlGaN2", "space_group": "Pmc2_1", "lattice_lengths_A": [3.141, 5.435, 5.088], "face": "(100)", "cells_in_the_ending": 1, "outer_planes_before_relaxing": "Al₂N₂, Ga₂N₂ at 1.6 Å", "on_the_relaxed_bare_face": "each element's outermost atom lies at a depth of 0.0 Å for N, 0.2 Å for Al and 1.5 Å for Ga", "hse06_gap_eV": 4.39, "r2scan_rvv10_gap_without_spin_orbit_coupling_eV": 3.55, "spin_orbit_coupling_included": true, "bare_ionisation_energy_eV": 6.69, "bare_electron_affinity_eV": 2.3}, "film": {"formula": "InGa3N4", "space_group": "Cm", "lattice_lengths_A": [12.058, 3.263, 5.677], "face": "(010)", "cells_in_the_ending": 1, "outer_planes_before_relaxing": "InGa₃N₄, InGa₃N₄ at 1.6 Å", "on_the_relaxed_bare_face": "each element's outermost atom lies at a depth of 0.0 Å for N, 0.1 Å for In and 0.4 Å for Ga", "note": "The lattice lengths are the unstrained crystal's, and the bare levels the strained film's.", "hse06_gap_eV": 2.19, "r2scan_rvv10_gap_without_spin_orbit_coupling_eV": 1.36, "spin_orbit_coupling_included": true, "bare_ionisation_energy_eV": 6.02, "bare_electron_affinity_eV": 3.83}, "fit": "1 cell of InGa₃N₄(010) on 2 of AlGaN₂(100), with [001] along [010], in 55.3 Å² and 208 atoms; the film is strained by −4.1% and −4.7% in the plane and +3.8% along its normal", "values": {"valence_offset_eV": 0.69, "conduction_offset_eV": -1.51, "work_of_separation_J_per_m2": 4.76, "shortest_distance_across_A": 1.84, "interface_dipole_eV": 0.02, "alignment": "straddling (type I), with the lower conduction edge in InGa₃N₄ and the higher valence edge in InGa₃N₄"}, "standard_errors": {}, "definitions": {"valence_offset_eV": "The film's valence edge less the substrate's.", "conduction_offset_eV": "The film's conduction edge less the substrate's.", "work_of_separation_J_per_m2": "The energy to part the interface into two relaxed slabs, with the film still strained.", "shortest_distance_across_A": "The shortest distance between an atom of the substrate and one of the film.", "interface_dipole_eV": "How far joining raises the film's levels against the substrate's, from where a common vacuum level puts them."}, "search": ["the learned potential PET-MAD, with D3's dispersion, relaxed 32 placings of 2 pairs of endings, and has a work of separation of 4.75 J/m² for this one", "AlGaN₂ ends, before relaxing and in one cell of its face, in Al₂N₂, Ga₂N₂ at 1.6 Å", "InGa₃N₄ ends, before relaxing and in one cell of its face, in InGa₃N₄, InGa₃N₄ at 1.6 Å", "AlGaN₂'s indices are on its ordered cell's axes, and its (100) is the (11-20) face of its parent wurtzite", "InGa₃N₄'s indices are on its ordered cell's axes, and its (010) is the (11-20) face of its parent wurtzite"], "other_endings": ["in the same DFT with AlGaN₂ ending in Ga₂N₂, Al₂N₂ at 1.6 Å, which ranks 0.45 J/m² behind: valence offset +0.69 eV, conduction offset −1.51 eV, dipole −0.26 eV and work of separation 4.31 J/m², with a bare ionisation energy of 6.97 eV for AlGaN₂ and N–Ga nearest across (its joined cell's furthest atom, of N, moved 0.22 Å)"], "bonding": "shortest distance across 1.84 Å (N–Al, the film's atom first); contacts within 1.17 times their covalent radii and 0.7 Å of both atoms' shortest: N–Al 7.2 per nm² at 1.84–1.91 Å, Ga–N 5.4 per nm² at 1.95 Å, In–N 1.8 per nm² at 2.09 Å", "structure": {"cell_A": [[0.0, 5.435, 0.0], [-10.175, 0.0, 0.0], [0.0, 0.0, 56.0]], "symbols": "Ga Ga N N Al Al N N Ga Ga N N Al Al N N Ga Ga N N Al Al N N Ga Ga N N Al Al N N Ga Ga N N Al Al N N Ga Ga N N Al Al N N Ga Ga N N Al Al N N Ga Ga N N Al Al N N Ga Ga N N Al Al N N Ga Ga N N Al Al N N Ga Ga N N Al Al N N Ga Ga N N Al Al N N In Ga Ga Ga N N N N In Ga Ga Ga N N N N In Ga Ga Ga N N N N In Ga Ga Ga N N N N In Ga Ga Ga N N N N In Ga Ga Ga N N N N In Ga Ga Ga N N N N In Ga Ga Ga N N N N In Ga Ga Ga N N N N In Ga Ga Ga N N N N In Ga Ga Ga N N N N In Ga Ga Ga N N N N In Ga Ga Ga N N N N In Ga Ga Ga N N N N", "substrate_atoms": 96, "positions_from_the_learned_potential_A": [[-0.12, 4.7, 7.65], [-2.66, 0.74, 7.65], [-1.93, 4.48, 7.47], [-4.47, 0.95, 7.47], [-2.54, 3.6, 8.98], [-10.17, 1.84, 8.98], [-4.43, 3.59, 9.0], [-1.88, 1.85, 9.0], [-0.0, 4.53, 10.6], [-2.55, 0.91, 10.6], [-1.97, 4.48, 10.58], [-4.51, 0.95, 10.58], [-2.55, 3.62, 12.15], [-0.0, 1.82, 12.15], [-4.44, 3.58, 12.15], [-1.89, 1.85, 12.15], [-0.0, 4.52, 13.72], [-2.55, 0.92, 13.72], [-1.96, 4.49, 13.72], [-4.51, 0.94, 13.72], [-2.54, 3.62, 15.29], [-0.0, 1.82, 15.29], [-4.43, 3.58, 15.29], [-1.89, 1.85, 15.29], [-0.0, 4.52, 16.86], [-2.55, 0.92, 16.86], [-1.96, 4.49, 16.86], [-4.51, 0.94, 16.86], [-2.54, 3.62, 18.43], [-0.0, 1.82, 18.43], [-4.43, 3.58, 18.43], [-1.89, 1.85, 18.43], [-10.17, 4.52, 20.0], [-2.55, 0.91, 19.98], [-1.96, 4.5, 19.99], [-4.5, 0.94, 20.0], [-2.54, 3.62, 21.56], [-10.17, 1.82, 21.57], [-4.43, 3.59, 21.58], [-1.89, 1.86, 21.53], [-0.0, 4.53, 23.15], [-2.55, 0.92, 23.08], [-1.96, 4.51, 23.13], [-4.51, 0.95, 23.16], [-2.54, 3.6, 24.67], [-10.14, 1.83, 24.7], [-4.43, 3.58, 24.74], [-1.83, 1.9, 24.56], [-5.21, 4.7, 7.65], [-7.75, 0.74, 7.65], [-7.02, 4.48, 7.47], [-9.56, 0.95, 7.47], [-7.63, 3.6, 8.98], [-5.08, 1.84, 8.98], [-9.52, 3.59, 9.0], [-6.97, 1.85, 9.0], [-5.09, 4.53, 10.6], [-7.63, 0.91, 10.6], [-7.05, 4.48, 10.58], [-9.6, 0.95, 10.58], [-7.63, 3.62, 12.15], [-5.09, 1.82, 12.15], [-9.53, 3.58, 12.15], [-6.98, 1.85, 12.15], [-5.09, 4.52, 13.72], [-7.63, 0.92, 13.72], [-7.05, 4.49, 13.72], [-9.6, 0.94, 13.72], [-7.63, 3.62, 15.29], [-5.09, 1.82, 15.29], [-9.52, 3.58, 15.29], [-6.98, 1.85, 15.29], [-5.09, 4.52, 16.86], [-7.63, 0.92, 16.86], [-7.05, 4.49, 16.86], [-9.6, 0.94, 16.86], [-7.63, 3.62, 18.43], [-5.09, 1.82, 18.43], [-9.52, 3.58, 18.43], [-6.98, 1.85, 18.43], [-5.09, 4.52, 20.0], [-7.63, 0.91, 20.0], [-7.05, 4.49, 19.99], [-9.59, 0.94, 20.0], [-7.63, 3.62, 21.55], [-5.09, 1.82, 21.58], [-9.53, 3.59, 21.58], [-6.98, 1.85, 21.57], [-5.09, 4.52, 23.15], [-7.63, 0.91, 23.13], [-7.04, 4.5, 23.11], [-9.57, 0.94, 23.14], [-7.64, 3.63, 24.66], [-5.14, 1.83, 24.73], [-9.52, 3.6, 24.74], [-7.02, 1.86, 24.71], [-7.69, 3.62, 48.4], [-0.12, 2.0, 48.03], [-2.65, 3.4, 48.08], [-5.26, 1.94, 47.97], [-9.73, 3.75, 48.27], [-1.88, 1.77, 48.53], [-4.48, 3.61, 48.16], [-7.03, 1.63, 48.35], [-2.53, 0.88, 46.73], [-5.07, 4.51, 46.56], [-7.65, 0.93, 46.64], [-0.03, 4.52, 46.58], [-4.61, 0.92, 46.51], [-6.97, 4.59, 46.69], [-9.6, 0.94, 46.57], [-1.94, 4.33, 46.57], [-7.63, 3.67, 44.94], [-10.16, 1.8, 44.86], [-2.57, 3.59, 44.89], [-5.16, 1.78, 44.85], [-9.72, 3.68, 44.88], [-1.88, 1.82, 44.96], [-4.52, 3.63, 44.88], [-7.08, 1.64, 44.91], [-2.56, 0.93, 43.21], [-5.05, 4.49, 43.21], [-7.65, 0.89, 43.21], [-0.08, 4.49, 43.21], [-4.65, 0.95, 43.21], [-6.94, 4.58, 43.21], [-9.59, 0.9, 43.21], [-1.99, 4.36, 43.21], [-7.65, 3.65, 41.52], [-10.14, 1.78, 41.52], [-2.56, 3.61, 41.52], [-5.16, 1.77, 41.52], [-9.73, 3.66, 41.52], [-1.86, 1.86, 41.52], [-4.51, 3.62, 41.52], [-7.08, 1.64, 41.52], [-2.56, 0.93, 39.82], [-5.05, 4.49, 39.82], [-7.65, 0.89, 39.82], [-0.08, 4.49, 39.82], [-4.65, 0.95, 39.82], [-6.94, 4.58, 39.82], [-9.59, 0.9, 39.82], [-1.99, 4.36, 39.82], [-7.65, 3.65, 38.13], [-10.14, 1.78, 38.13], [-2.56, 3.61, 38.13], [-5.16, 1.77, 38.13], [-9.73, 3.66, 38.13], [-1.86, 1.86, 38.13], [-4.51, 3.62, 38.13], [-7.08, 1.64, 38.13], [-2.56, 0.93, 36.43], [-5.05, 4.49, 36.43], [-7.65, 0.89, 36.43], [-0.08, 4.49, 36.43], [-4.65, 0.95, 36.43], [-6.94, 4.58, 36.43], [-9.59, 0.9, 36.43], [-1.99, 4.36, 36.43], [-7.65, 3.65, 34.74], [-10.14, 1.78, 34.74], [-2.56, 3.61, 34.74], [-5.16, 1.77, 34.74], [-9.73, 3.66, 34.74], [-1.86, 1.86, 34.74], [-4.51, 3.62, 34.74], [-7.08, 1.64, 34.74], [-2.56, 0.93, 33.05], [-5.05, 4.49, 33.05], [-7.65, 0.89, 33.05], [-0.08, 4.49, 33.05], [-4.65, 0.95, 33.05], [-6.94, 4.58, 33.05], [-9.59, 0.9, 33.05], [-1.99, 4.36, 33.05], [-7.65, 3.65, 31.35], [-10.14, 1.78, 31.35], [-2.56, 3.61, 31.35], [-5.16, 1.77, 31.35], [-9.73, 3.66, 31.35], [-1.86, 1.86, 31.35], [-4.51, 3.62, 31.35], [-7.08, 1.64, 31.35], [-2.55, 0.93, 29.66], [-5.06, 4.5, 29.67], [-7.65, 0.89, 29.66], [-0.07, 4.49, 29.67], [-4.64, 0.94, 29.68], [-6.95, 4.56, 29.64], [-9.6, 0.91, 29.67], [-1.98, 4.36, 29.66], [-7.62, 3.65, 27.91], [-10.14, 1.79, 27.99], [-2.56, 3.61, 27.97], [-5.15, 1.77, 28.0], [-9.71, 3.66, 28.01], [-1.86, 1.86, 27.96], [-4.52, 3.63, 27.99], [-7.07, 1.63, 27.98], [-2.54, 0.92, 26.25], [-5.09, 4.51, 26.31], [-7.65, 0.9, 26.28], [-0.02, 4.5, 26.33], [-4.65, 0.95, 26.32], [-7.01, 4.54, 26.13], [-9.61, 0.93, 26.31], [-1.95, 4.35, 26.29]], "relaxed_positions_A": [[-0.12, 4.7, 7.65], [-2.66, 0.74, 7.65], [-1.93, 4.48, 7.47], [-4.47, 0.95, 7.47], [-2.54, 3.6, 8.98], [-10.17, 1.84, 8.98], [-4.43, 3.59, 9.0], [-1.88, 1.85, 9.0], [-0.0, 4.53, 10.6], [-2.55, 0.91, 10.6], [-1.97, 4.48, 10.58], [-4.51, 0.95, 10.58], [-2.55, 3.62, 12.15], [-0.0, 1.82, 12.15], [-4.44, 3.58, 12.15], [-1.89, 1.85, 12.15], [-0.0, 4.52, 13.72], [-2.55, 0.92, 13.72], [-1.96, 4.49, 13.72], [-4.51, 0.94, 13.72], [-2.54, 3.62, 15.29], [-0.0, 1.82, 15.29], [-4.43, 3.58, 15.29], [-1.89, 1.85, 15.29], [-0.0, 4.52, 16.86], [-2.55, 0.92, 16.86], [-1.96, 4.49, 16.86], [-4.51, 0.94, 16.86], [-2.54, 3.62, 18.43], [-0.0, 1.82, 18.43], [-4.43, 3.58, 18.43], [-1.89, 1.85, 18.43], [-10.18, 4.52, 20.01], [-2.55, 0.91, 19.99], [-1.96, 4.5, 20.0], [-4.51, 0.94, 20.01], [-2.54, 3.62, 21.56], [-10.17, 1.81, 21.57], [-4.43, 3.59, 21.58], [-1.89, 1.86, 21.53], [-0.01, 4.53, 23.16], [-2.55, 0.92, 23.09], [-1.96, 4.51, 23.13], [-4.51, 0.95, 23.16], [-2.54, 3.6, 24.68], [-10.14, 1.83, 24.71], [-4.43, 3.58, 24.74], [-1.83, 1.9, 24.56], [-5.21, 4.7, 7.65], [-7.75, 0.74, 7.65], [-7.02, 4.48, 7.47], [-9.56, 0.95, 7.47], [-7.63, 3.6, 8.98], [-5.08, 1.84, 8.98], [-9.52, 3.59, 9.0], [-6.97, 1.85, 9.0], [-5.09, 4.53, 10.6], [-7.63, 0.91, 10.6], [-7.05, 4.48, 10.58], [-9.6, 0.95, 10.58], [-7.63, 3.62, 12.15], [-5.09, 1.82, 12.15], [-9.53, 3.58, 12.15], [-6.98, 1.85, 12.15], [-5.09, 4.52, 13.72], [-7.63, 0.92, 13.72], [-7.05, 4.49, 13.72], [-9.6, 0.94, 13.72], [-7.63, 3.62, 15.29], [-5.09, 1.82, 15.29], [-9.52, 3.58, 15.29], [-6.98, 1.85, 15.29], [-5.09, 4.52, 16.86], [-7.63, 0.92, 16.86], [-7.05, 4.49, 16.86], [-9.6, 0.94, 16.86], [-7.63, 3.62, 18.43], [-5.09, 1.82, 18.43], [-9.52, 3.58, 18.43], [-6.98, 1.85, 18.43], [-5.09, 4.52, 20.01], [-7.63, 0.91, 20.0], [-7.05, 4.49, 19.99], [-9.59, 0.94, 20.0], [-7.63, 3.62, 21.56], [-5.09, 1.82, 21.58], [-9.53, 3.59, 21.58], [-6.98, 1.85, 21.57], [-5.09, 4.52, 23.16], [-7.63, 0.91, 23.13], [-7.04, 4.49, 23.11], [-9.58, 0.94, 23.14], [-7.64, 3.63, 24.66], [-5.13, 1.82, 24.74], [-9.52, 3.6, 24.75], [-7.01, 1.86, 24.71], [-7.69, 3.62, 48.41], [-0.12, 2.0, 48.05], [-2.65, 3.4, 48.1], [-5.26, 1.94, 47.98], [-9.73, 3.75, 48.29], [-1.88, 1.77, 48.55], [-4.48, 3.61, 48.18], [-7.03, 1.63, 48.37], [-2.53, 0.88, 46.74], [-5.07, 4.51, 46.58], [-7.65, 0.92, 46.66], [-0.03, 4.52, 46.6], [-4.6, 0.92, 46.52], [-6.97, 4.59, 46.7], [-9.6, 0.94, 46.58], [-1.94, 4.33, 46.59], [-7.63, 3.67, 44.96], [-10.16, 1.8, 44.88], [-2.57, 3.59, 44.9], [-5.16, 1.78, 44.87], [-9.72, 3.68, 44.9], [-1.88, 1.82, 44.97], [-4.52, 3.63, 44.89], [-7.08, 1.64, 44.93], [-2.56, 0.93, 43.23], [-5.05, 4.49, 43.23], [-7.65, 0.89, 43.23], [-0.08, 4.49, 43.23], [-4.65, 0.95, 43.23], [-6.94, 4.58, 43.23], [-9.59, 0.9, 43.23], [-1.99, 4.36, 43.23], [-7.65, 3.65, 41.53], [-10.14, 1.78, 41.53], [-2.56, 3.61, 41.53], [-5.16, 1.77, 41.53], [-9.73, 3.66, 41.53], [-1.86, 1.86, 41.53], [-4.51, 3.62, 41.53], [-7.08, 1.64, 41.53], [-2.56, 0.93, 39.84], [-5.05, 4.49, 39.84], [-7.65, 0.89, 39.84], [-0.08, 4.49, 39.84], [-4.65, 0.95, 39.84], [-6.94, 4.58, 39.84], [-9.59, 0.9, 39.84], [-1.99, 4.36, 39.84], [-7.65, 3.65, 38.15], [-10.14, 1.78, 38.15], [-2.56, 3.61, 38.15], [-5.16, 1.77, 38.15], [-9.73, 3.66, 38.15], [-1.86, 1.86, 38.15], [-4.51, 3.62, 38.15], [-7.08, 1.64, 38.15], [-2.56, 0.93, 36.45], [-5.05, 4.49, 36.45], [-7.65, 0.89, 36.45], [-0.08, 4.49, 36.45], [-4.65, 0.95, 36.45], [-6.94, 4.58, 36.45], [-9.59, 0.9, 36.45], [-1.99, 4.36, 36.45], [-7.65, 3.65, 34.76], [-10.14, 1.78, 34.76], [-2.56, 3.61, 34.76], [-5.16, 1.77, 34.76], [-9.73, 3.66, 34.76], [-1.86, 1.86, 34.76], [-4.51, 3.62, 34.76], [-7.08, 1.64, 34.76], [-2.56, 0.93, 33.06], [-5.05, 4.49, 33.06], [-7.65, 0.89, 33.06], [-0.08, 4.49, 33.06], [-4.65, 0.95, 33.06], [-6.94, 4.58, 33.06], [-9.59, 0.9, 33.06], [-1.99, 4.36, 33.06], [-7.65, 3.65, 31.37], [-10.14, 1.78, 31.37], [-2.56, 3.61, 31.37], [-5.16, 1.77, 31.37], [-9.73, 3.66, 31.37], [-1.86, 1.86, 31.37], [-4.51, 3.62, 31.37], [-7.08, 1.64, 31.37], [-2.55, 0.93, 29.67], [-5.06, 4.5, 29.69], [-7.65, 0.88, 29.68], [-0.07, 4.49, 29.69], [-4.64, 0.95, 29.69], [-6.95, 4.56, 29.65], [-9.6, 0.91, 29.69], [-1.98, 4.36, 29.68], [-7.62, 3.65, 27.93], [-10.15, 1.79, 28.01], [-2.56, 3.61, 27.98], [-5.15, 1.77, 28.01], [-9.71, 3.66, 28.03], [-1.87, 1.85, 27.97], [-4.52, 3.63, 28.0], [-7.07, 1.63, 27.99], [-2.54, 0.92, 26.26], [-5.09, 4.51, 26.33], [-7.65, 0.9, 26.29], [-0.02, 4.49, 26.35], [-4.65, 0.95, 26.33], [-7.01, 4.54, 26.13], [-9.61, 0.93, 26.31], [-1.95, 4.34, 26.29]], "largest_force_eV_per_A": 0.04}, "run_times": ["structure search with the learned potential PET-MAD and D3 (208 atoms): 534 s on 16 vCPUs (AMD EPYC).", "r²SCAN+rVV10 potentials and edges of a bulk crystal in our DFT code, 2 runs (8 atoms): 5 to 13 s each on 16 vCPUs (AMD EPYC).", "HSE06 band edges of a bulk crystal in our DFT code, 2 runs (8 atoms): 7 to 9 s each on 16 vCPUs (AMD EPYC, Intel Xeon).", "r²SCAN+rVV10 relaxation of a slab in our DFT code, 5 runs (96 to 208 atoms): 47 to 405 s each on 16 vCPUs (AMD EPYC, Intel Xeon).", "r²SCAN+rVV10 single point of a slab in our DFT code, 5 runs (96 to 208 atoms): 18 to 147 s each on 16 vCPUs (AMD EPYC)."]}